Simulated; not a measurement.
{"property": "energy of slip along a plane", "host": "MgO", "host_structure": "rock-salt", "slip": "slip by 1/2[1 -1 0] on (1 1 1)", "series": ["The slip by 1/2[1 -1 0] on (1 1 1) in rock-salt crystals", "Slip in rock-salt MgO"], "definition": "It's the generalised stacking-fault energy: the excess over the perfect crystal, for each unit of area, as the crystal above a plane slips on that below. Its highest value is the unstable fault energy, and isn't a dislocation's Peierls barrier. On the straight path the atoms and the cell relax only along the normal. Its second half mirrors its first. On the free path they also relax sideways, at right angles to the vector. No atom relaxes along the vector, and the plane keeps its smallest cell, so a lower route may exist.", "method": "r²SCAN, with plane waves and PAW, in a leaning periodic cell of 18 atoms with no vacuum, and one slip plane in its 22 Å. The learned potential PET-MAD mapped 121 shifts, up to 1.0 Å to either side of the straight path. Its lowest route gave the free path's starts. The plane waves faded out smoothly about a cutoff of 540 eV, with Gaussian smearing of 0.05 eV, and energies are taken to zero width. It was relaxed on 9×9×1 (generalised) k-points, and its energy is on 15×15×1 (generalised). The DFT code's search for lower electronic states ran on each final structure, and included magnetic ones. HSE06, PBEsol and LDA repeated the highest points as single points on r²SCAN's structures, at 510, 510 and 510 eV. The structures were scaled by 1.003 for PBEsol and 0.990 for LDA, which brings the pure host to that functional's own volume. HSE06 took the coarser mesh, and its energies add r²SCAN's change from that to the finer one. There is no spin–orbit coupling, and no vibration or temperature. Neighbours are listed out to 2.56 Å, or to 1.22 times the nearest one's distance if that is more.", "known_errors": "The energy of slip hasn't been checked against measurements. Cells half as long again moved six curves' tops by 0.3% on average. A search on a wider grid, with about four times the points, found no lower unbroken path for any of 20 curves drawn at random.", "geometry_r2SCAN": {"vector_in_the_printed_cells_ang": [1.486, -2.574, 0.0], "its_length_ang": 2.973, "gap_between_the_atomic_planes_ang": 1.214}, "straight_path": {"highest_energy_mJ_per_m2": {"r2SCAN": 2507, "HSE06": 2465, "PBEsol": 2326, "LDA": 2533}, "agreement": "The methods agree on the sign. They span 207, or 8% of their mean size.", "its_share_of_the_vector": 0.5, "steepest_slope_r2SCAN_GPa": 26.99, "curve_r2SCAN": {"share_of_the_vector": [0.1, 0.2, 0.3, 0.4, 0.5], "energy_mJ_per_m2": [324, 1064, 1813, 2327, 2507], "restoring_stress_GPa": [20.29, 26.97, 22.07, 11.97, 0.0], "expansion_along_the_normal_ang": [0.04, 0.15, 0.24, 0.31, 0.34], "gap_on_the_mesh_eV": [5.6, 4.82, 4.03, 3.51, 3.34], "shortest_distance_across_the_plane_ang": ["Mg–O 1.94", "Mg–O 1.86", "Mg–O 1.84", "Mg–O 1.83", "Mg–O 1.82"]}, "at_the_highest_point_r2SCAN": {"on_the_coarser_mesh_mJ_per_m2": 2507, "nearest_inequivalent_atoms": [{"element": "Mg", "height_ang": -3.25, "neighbours_ang": "3 O at 2.073, 3 O at 2.133", "bader_charge_e": 1.74}, {"element": "O", "height_ang": -1.98, "neighbours_ang": "3 Mg at 2.081, 3 Mg at 2.133", "bader_charge_e": -1.76}, {"element": "Mg", "height_ang": -0.81, "neighbours_ang": "1 O at 1.825, 3 O at 2.081", "bader_charge_e": 1.72}, {"element": "O", "height_ang": 0.81, "neighbours_ang": "1 Mg at 1.825, 3 Mg at 2.053", "bader_charge_e": -1.71}, {"element": "Mg", "height_ang": 1.93, "neighbours_ang": "3 O at 2.053, 3 O at 2.133", "bader_charge_e": 1.74}, {"element": "O", "height_ang": 3.2, "neighbours_ang": "3 Mg at 2.073, 3 Mg at 2.133", "bader_charge_e": -1.74}], "cell_ang": [[2.973, 0.0, 0.0], [1.486, 2.574, 0.0], [-0.743, 1.287, 22.18]], "atoms_ang": ["O 2.973 1.716 0.715", "Mg 1.486 0.858 1.878", "O 1.486 2.574 3.144", "Mg 2.973 1.716 4.306", "O 1.486 0.858 5.572", "Mg 1.486 2.574 6.735", "O 2.973 1.716 8.001", "Mg 1.486 0.858 9.177", "O 2.230 1.287 10.788", "Mg 2.230 3.003 11.914", "O 0.743 2.145 13.180", "Mg 2.230 1.287 14.343", "O 2.230 3.003 15.609", "Mg 0.743 2.145 16.772", "O 2.230 1.287 18.038", "Mg 2.230 3.003 19.200", "O 0.743 2.145 20.466", "Mg 2.230 1.287 21.629"]}}, "free_path": "It leapt 2.1 Å sideways between two points, past a ridge that wasn't calculated, so it gives no barrier.", "perfect_crystal_r2SCAN": {"space_group": "Fm-3m (225)", "unstrained_cell_to_which_the_indices_refer": {"a_ang": 4.204, "b_ang": 4.204, "c_ang": 4.204, "alpha": 90.0, "beta": 90.0, "gamma": 90.0}, "bulk_modulus_at_fixed_shape_and_sites_GPa": 167, "unstrained_gap_eV": 5.69, "atoms": [{"element": "O", "neighbours_ang": "6 Mg at 2.102", "bader_charge_e": -1.74}, {"element": "Mg", "neighbours_ang": "6 O at 2.102", "bader_charge_e": 1.74}]}, "run_times": ["r²SCAN relaxation of the perfect crystal, in the DFT code (2 atoms): 7 s on 8 vCPUs (AMD EPYC).", "a search of paths of slip on the learned potential PET-MAD (10 atoms): 28 s on 16 vCPUs (AMD EPYC).", "r²SCAN single points of the perfect crystal, in the DFT code (18 atoms): 25 s on 8 vCPUs (Intel Xeon).", "r²SCAN relaxations and single points along a slip, in the DFT code, 3 runs (18 atoms): 55 to 1,056 s each on 16 vCPUs (AMD EPYC, AMD EPYC 9755, Intel Xeon).", "HSE06 single points on r²SCAN's structures, in the DFT code (18 atoms): 644 s on 16 vCPUs (Intel Xeon).", "PBEsol search for the perfect crystal's volume, in the DFT code (2 atoms): 7 s on 8 vCPUs (AMD EPYC 9755).", "PBEsol single points on r²SCAN's structures, in the DFT code (18 atoms): 87 s on 16 vCPUs (Intel Xeon Platinum 8488C).", "LDA search for the perfect crystal's volume, in the DFT code (2 atoms): 5 s on 8 vCPUs (AMD EPYC 9755).", "LDA single points on r²SCAN's structures, in the DFT code (18 atoms): 73 s on 16 vCPUs (AMD EPYC 9755)."]}